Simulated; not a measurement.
{"series": "Adsorption of the hydrides of Si, P, S and Cl on Ru(0001), with a quarter layer of O in hcp hollows (2×2)", "what_changes": "the element", "about": "These values are gathered from the members' own records, and the series may have further members that aren't given here. A pair of members is compared in the methods that have both. The methods disagree on it if two put it in opposite orders, each by more than any stated margin, and it's otherwise too close to tell if one is within that margin. Signs are counted likewise. A percentage is null where the mean size is within the margin. Agreement between methods doesn't show that they're right.", "quantities": [{"quantity": "adsorption energy, in eV", "methods_and_checks": ["Plane-wave PAW DFT, with one adsorbate in a periodic slab's cell. A learned potential proposed the poses, r²SCAN+rVV10 relaxed the best, and the other functionals took its lowest structure, which they relaxed again on metals and left as it was elsewhere, so another form may be lower in them. Each value is for the lowest structure found in which the adsorbate stays whole, counted from the clean slab and the free adsorbate, and is negative for binding. A member that reacted in every start, or in effect in its lowest structure, is missing. Reactions weren't searched for and no barrier was calculated, so a member with no remark on a lower product may be only metastable too. Members can also differ in their cell, as each one's coverage shows, and unlike surfaces in their slab's thickness and in how fully they're ended."], "members": [{"member": "PH3", "note": "1.0 per nm²; P bonded to the surface's Ru at 2.31 Å; the search also met a lower product of a reaction, at -2.10 eV in r²SCAN+rVV10; its class is unchecked against measurements", "r²SCAN+rVV10": -2.02, "rev-vdW-DF2": -1.82, "vdW-DF2": -1.29, "RPBE": -1.15}, {"member": "H2S", "note": "1.0 per nm²; S bonded to the surface's Ru at 2.39 Å; its class is unchecked against measurements", "r²SCAN+rVV10": -1.41, "rev-vdW-DF2": -1.29, "vdW-DF2": -0.88, "RPBE": -0.63}, {"member": "HCl", "note": "1.0 per nm²; Cl bonded to the surface's Ru at 2.56 Å, hydrogen-bonded; the search also met a lower product of a reaction, at -1.74 eV in r²SCAN+rVV10; its class is unchecked against measurements", "r²SCAN+rVV10": -0.74, "rev-vdW-DF2": -0.62, "vdW-DF2": -0.4, "RPBE": -0.08}], "agreement": {"margin": 0.05, "all methods": {"on_each_member's_sign": {"agree": 3, "disagree": 0}, "on_each_pair's_order": {"agree": 3, "disagree": 0}}, "rev-vdW-DF2 against r²SCAN+rVV10": {"on_each_member's_sign": {"agree": 3, "disagree": 0}, "on_each_pair's_order": {"agree": 3, "disagree": 0}, "mean_difference": 0.147, "mean_absolute_difference_as_percent_of_the_mean_size": 10.6, "mean_absolute_difference_in_changes_between_members_as_percent_of_their_mean_size": 6.3}, "vdW-DF2 against r²SCAN+rVV10": {"on_each_member's_sign": {"agree": 3, "disagree": 0}, "on_each_pair's_order": {"agree": 3, "disagree": 0}, "mean_difference": 0.533, "mean_absolute_difference_as_percent_of_the_mean_size": 38.4, "mean_absolute_difference_in_changes_between_members_as_percent_of_their_mean_size": 30.5}, "RPBE against r²SCAN+rVV10": {"on_each_member's_sign": {"agree": 3, "disagree": 0}, "on_each_pair's_order": {"agree": 3, "disagree": 0}, "mean_difference": 0.77, "mean_absolute_difference_as_percent_of_the_mean_size": 55.4, "mean_absolute_difference_in_changes_between_members_as_percent_of_their_mean_size": 16.4}}}]}